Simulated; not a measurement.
{"series": "Pairs of Ag on a site of Zn with a defect on a site of Zn in zinc-blende ZnS, at the charge 0", "what_changes": "the partner", "about": "These values are gathered from the members' own records, and the series may have further members that aren't given here. A pair of members is compared in the methods that have both. The methods disagree on it if two put it in opposite orders, each by more than any stated margin, and it's otherwise too close to tell if one is within that margin. Signs are counted likewise. A percentage is null where the mean size is within the margin. Agreement between methods doesn't show that they're right.", "quantities": [{"quantity": "the relaxation volume, in Å³", "methods_and_checks": ["Plane-wave PAW DFT, from supercells' stresses, with each method on its own lattice. Against measurements, and as a share of their mean size, HSE06 missed the volumes of 12 dopants in Si, Ge, GaAs and diamond by 20% on average, the pressure shifts of 16 levels in Si, Ge, GaAs and InP by 19%, and the traceless dipoles of 6 defects in Si and diamond by 26%, with every clear sign right. Most of those levels' shifts are largely the band's own. No other host was checked, and so no oxide or nitride."], "members": [{"member": "Al on a site of Zn", "HSE06": 7.2, "DD-r²SCAN": 7.6, "r²SCAN": 7.9}, {"member": "Na on a site of Zn", "HSE06": 22.2, "DD-r²SCAN": 20.6, "r²SCAN": 20.6}], "agreement": {"margin": 0.7, "all methods": {"on_each_member's_sign": {"agree": 2, "disagree": 0}, "on_each_pair's_order": {"agree": 1, "disagree": 0}}, "DD-r²SCAN against HSE06": {"on_each_member's_sign": {"agree": 2, "disagree": 0}, "on_each_pair's_order": {"agree": 1, "disagree": 0}, "mean_difference": -0.6, "mean_absolute_difference_as_percent_of_the_mean_size": 6.8, "mean_absolute_difference_in_changes_between_members_as_percent_of_their_mean_size": 13.3}, "r²SCAN against HSE06": {"on_each_member's_sign": {"agree": 2, "disagree": 0}, "on_each_pair's_order": {"agree": 1, "disagree": 0}, "mean_difference": -0.45, "mean_absolute_difference_as_percent_of_the_mean_size": 7.8, "mean_absolute_difference_in_changes_between_members_as_percent_of_their_mean_size": 15.3}}}]}